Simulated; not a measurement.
{"property": "nucleation of a metal on a surface: a small cluster, flat against heaped", "metal": "Ru", "atoms": 6, "substrate": "α-cristobalite SiO₂(101) with 4.9 F per nm²", "series": ["Ru clusters on α-cristobalite SiO₂(101) with 4.9 F per nm², by the number of atoms", "Clusters of 6 atoms on α-cristobalite SiO₂(101) with 4.9 F per nm², by the metal", "Clusters of 6 Ru atoms, by the substrate"], "slab": "The slab was cut from the bulk crystal, with two sheets of tetrahedra. Its lowest layers are held at the bulk's places, and their cut bonds are capped with H. Its top was annealed with the learned potential PET-MAD-S 1.6, and r²SCAN+rVV10 then chose among several forms. Its cell has 104 atoms.", "method": "Plane-wave PAW DFT, with a dipole correction, a 2×2 k-mesh and 0.03 eV of Gaussian smearing, from which the energies are extrapolated to none. r²SCAN+rVV10 (cutoff 570 eV) chose the structures. PBEsol (510 eV) and rev-vdW-DF2 (510 eV) relaxed those again wherever they give a value, with no wider search. All are on r²SCAN+rVV10's lattice. HSE06+D3(BJ) (510 eV) gives single points on r²SCAN+rVV10's structures. In the DFT code each final energy had a search for lower electronic states with collinear spins, which doesn't try every magnetic order. There is no spin–orbit, zero-point or thermal term, and no vibrations were calculated. The free atom is in each method's lowest state, which needn't be the real atom's.", "search": "The learned potentials PET-MAD-S v1.6.0 and PET-OMat-S v1.0.0 (with D3) and a third one relaxed 546 random, grown and altered starts, and any that split or came within 4.3 Å of its periodic image was dropped. r²SCAN+rVV10 at 450 eV on a 1×1 k-mesh shifted off Γ began to relax 16 of their low structures, and went on with 5, of which 3 had the full settings. A potential also chose some of the relaxations' steps, but every structure here ends on DFT's own forces (at most 0.06 eV/Å, or 0.08 in the other relaxed methods).", "definitions": "A cluster is heaped if an atom sits on top of others, or stands over 1.2 Å above one and clearly further from the slab, so an upright one counts. Any other is called flat, and can be tilted, puckered or even three-dimensional. Either may be a saddle. One under which a bond of the slab has parted counts apart, as reacted. Reactions, alloying and defects weren't searched for. But for their difference, the energies are of the lower of flat and heaped, and a positive binding is a gain.", "known_errors": "This method missed our own marks against measurements. In r²SCAN+rVV10, dimers' binding on metals had a median error of 47% (0.09 eV; always guessing the measured median gives 34%), too strong in 6 of 14, with the right sign in 10 of 11 changes over 0.1 eV. Lone atoms' binding, nearly all on metals, had a median error of 26% (0.53 eV; always guessing the measured median gives 15%), too strong in 21 of 26, with the right sign in 48 of 62 changes over 0.1 eV. Whether the flat cluster of six is the lower gave the observed wetting in 50 of 59 pairs, and wrongly said 'wets' in 9 and 'does not wet' in 0, while guessing that metals alone are wetted gets 50. No nitride, silica or passivated face was among these. A search of twice the effort from another seed, on 25 random pairs of this sort, ended over 0.1 eV lower for 8 of 129 structures and as much higher for 1 (by at most 1.2 eV, or 11% of that one's binding against free atoms). It found 6 forms that the first hadn't, and missed 3. With a denser mesh (and a metal one layer thicker) or a wider sheet, the binding per atom of 12 clusters of four against free atoms moved by at most 0.09 eV (2%). Heaped less flat moved by at most 0.11 eV (10% of its mean size), but for one case whose new search missed the lowest heap, by 2.0 eV.", "doubts": ["Some of these results are doubtful; see the notes after them."], "energies_eV": {"binding per atom, against lone adatoms": {"r²SCAN+rVV10": 2.99, "HSE06+D3(BJ)": 2.52}, "binding of the last atom, against a lone adatom": {"r²SCAN+rVV10": 4.01}, "energy per atom over the bulk metal": {"r²SCAN+rVV10": 3.17, "PBEsol": 3.23, "rev-vdW-DF2": 3.07}, "binding per atom, against free atoms": {"r²SCAN+rVV10": 3.5, "PBEsol": 4.54, "rev-vdW-DF2": 4.09, "HSE06+D3(BJ)": 2.81}, "binding against two clusters, of 4 and 2 atoms": {"r²SCAN+rVV10": 5.99, "PBEsol": 7.29, "rev-vdW-DF2": 6.59, "HSE06+D3(BJ)": 4.98}, "binding against two clusters, of 3 and 3 atoms": {"r²SCAN+rVV10": 5.35, "PBEsol": 6.93, "rev-vdW-DF2": 6.46}}, "agreement_on_the_sign": {"binding per atom, against lone adatoms": "all 2 methods agree"}, "forms_not_found": {"flat": "Of the flat structures that r²SCAN+rVV10 followed, 2 became heaped."}, "reacted_over_the_lowest_intact_in_r²SCAN+rVV10_eV": -0.83, "structures_in_r²SCAN+rVV10": {"surface_cell_ang": [[12.86, 0.0], [-2.05, 12.69]], "heaped": {"shape": "three-dimensional", "raised_atoms": 3, "distances_between_neighbours_ang": [2.21, 2.25, 2.25, 2.31, 2.31, 2.36, 2.39, 2.43, 2.53, 3.23, 3.23, 3.25, 3.26], "each_atom's_nearest_in_the_slab_ang": ["F 4.56", "F 2.42", "F 3.69", "F 2.31", "O 2.11, Si 2.34", "O 3.83"], "heights_over_the_clean_slab's_highest_atom_but_H_ang": [3.51, 1.57, 2.96, 1.07, 0.39, 2.37], "largest_move_of_a_slab_atom_but_H_ang": 1.5, "bader_charge_e": 0.47, "atoms'_Hirshfeld_moments_muB": [-0.1, 0.2, 1.0, 1.2, 0.5, 1.1], "moment_of_the_cell_muB": 4.0, "highest_filled_and_lowest_empty_level_on_the_mesh_from_the_vacuum_eV": [-3.92, -3.37], "binding_within_the_cluster_lifted_off_and_frozen_eV": 19.12, "binding_of_that_frozen_cluster_to_the_slab_eV": 1.9, "distance_to_its_periodic_image_ang": 9.9, "atoms_from_its_middle_ang": ["Ru 0.81 -0.12 1.53", "Ru 1.22 -1.18 -0.41", "Ru -1.48 -0.08 0.98", "Ru -1.04 -1.13 -0.91", "Ru 0.48 0.77 -1.59", "Ru 0.02 1.73 0.39"], "nearest_slab_atoms_ang": ["O 0.29 1.78 -3.43", "F -2.43 -0.33 -2.58", "Si -1.21 0.71 -3.20", "F 2.45 -2.62 -1.91", "F -1.16 -3.30 -2.50", "O 1.43 -1.34 -3.88", "O -0.88 -0.26 -4.51"]}, "reacted": {"shape": "three-dimensional", "distances_between_neighbours_ang": [2.26, 2.27, 2.29, 2.29, 2.3, 2.31, 2.33, 2.43, 2.5, 3.23, 3.23, 3.25, 3.25], "each_atom's_nearest_in_the_slab_ang": ["F 4.43", "F 3.75", "F 2.32", "F 2.27", "Si 2.36, O 2.66", "F 1.91"], "heights_over_the_clean_slab's_highest_atom_but_H_ang": [2.98, 2.77, 1.03, 1.03, 0.83, 0.88], "slab_bonds_parted": {"F–Si": 1}, "largest_move_of_a_slab_atom_but_H_ang": 3.19, "bader_charge_e": 0.65, "atoms'_Hirshfeld_moments_muB": [1.4, 0.8, -0.3, 0.4, 0.0, -0.3], "moment_of_the_cell_muB": 2.0, "highest_filled_and_lowest_empty_level_on_the_mesh_from_the_vacuum_eV": [-4.22, -3.61], "distance_to_its_periodic_image_ang": 9.5, "atoms_from_its_middle_ang": ["Ru -0.63 -0.81 1.39", "Ru 0.70 1.05 1.19", "Ru 0.33 -1.67 -0.56", "Ru -1.67 -0.29 -0.56", "Ru -0.38 1.59 -0.76", "Ru 1.66 0.14 -0.71"], "nearest_slab_atoms_ang": ["F 3.54 0.03 -1.04", "F -3.42 -0.30 -2.02", "F 0.59 -3.47 -1.98", "Si 0.73 1.06 -2.77", "O -0.59 1.96 -3.38", "O 1.97 2.13 -2.99"]}}, "states_in_HSE06+D3(BJ)": {"heaped": {"moment_of_the_cell_muB": 4.0, "highest_filled_and_lowest_empty_level_on_the_mesh_from_the_vacuum_eV": [-4.16, -2.89]}, "clean slab": {"band_edges_from_the_vacuum_on_a_2x2_mesh_through_Gamma_eV": [-10.29, -2.06]}}, "lone_adatom": {"binding_against_the_free_atom_eV": {"r²SCAN+rVV10": 0.52, "HSE06+D3(BJ)": 0.29}, "in_r²SCAN+rVV10": {"each_atom's_nearest_in_the_slab_ang": ["F 2.11, O 2.20, Si 2.29"], "heights_over_the_clean_slab's_highest_atom_but_H_ang": [-0.45], "largest_move_of_a_slab_atom_but_H_ang": 0.85, "bader_charge_e": 0.16, "atoms'_Hirshfeld_moments_muB": [1.9], "moment_of_the_cell_muB": 2.0, "highest_filled_and_lowest_empty_level_on_the_mesh_from_the_vacuum_eV": [-5.41, -3.8]}}, "free_atom's_unpaired_electrons": {"r²SCAN+rVV10": 4.0, "PBEsol": 4.0, "rev-vdW-DF2": 4.0, "HSE06+D3(BJ)": 4.0}, "bulk_metal_cohesive_energy_eV": {"r²SCAN+rVV10": 6.67, "PBEsol": 7.77, "rev-vdW-DF2": 7.16}, "clean_slab_in_r²SCAN+rVV10": {"band_edges_from_the_vacuum_on_a_2x2_mesh_through_Gamma_eV": [-9.39, -2.32]}, "other_runs": "Those of the lone adatom, the clean slab and the other references are in this pair's record of two atoms, and each smaller cluster's in its own.", "notes_on_the_results": {"doubts": ["With 2, 3, 4, 5 and 6 Ru a reacted structure lies lower in r²SCAN+rVV10, so the intact ones that the energies use are only metastable.", "The program questioned the state or energy of the heaped cluster of 5 in r²SCAN+rVV10 (unconfirmed_state) and the heaped cluster in HSE06+D3(BJ) (dispersion_reference_change)."]}, "run_times": ["relaxations with a learned potential, and not DFT, 4 runs (110 atoms): 2 to 32 s each on one shared H100.", "search for a cluster's structures on the learned potential PET-MAD-S v1.6.0 (110 atoms): 1,181 s on 8 vCPUs (AMD EPYC).", "search for a cluster's structures on the learned potential PET-OMat-S v1.0.0 (110 atoms): 1,180 s on 8 vCPUs (AMD EPYC).", "r²SCAN+rVV10 points of a first look at a cluster (first steps chosen on PET-MAD-S v1.6.0, corrected to them), in the DFT code, 5 runs (110 atoms): 440 to 727 s each on 8 vCPUs (AMD EPYC).", "r²SCAN+rVV10 points of a first look at a cluster (first steps chosen on PET-OMat-S v1.0.0, corrected to them), in the DFT code, 5 runs (110 atoms): 585 to 1,014 s each on 8 vCPUs (AMD EPYC).", "r²SCAN+rVV10 points of a first look at a cluster, in the DFT code, 6 runs (110 atoms): 442 to 739 s each on 8 vCPUs (AMD EPYC).", "r²SCAN+rVV10 points that relax a cluster, in the DFT code, 4 runs (110 atoms): 216 to 710 s each on 8 vCPUs (AMD EPYC).", "r²SCAN+rVV10 points that relax a cluster (first steps chosen on PET-OMat-S v1.0.0, corrected to them), in the DFT code (110 atoms): 374 s on 8 vCPUs (AMD EPYC).", "r²SCAN+rVV10 points that relax a cluster, with the search for lower states, in the DFT code, 3 runs (110 atoms): 955 to 3,218 s each on 16 vCPUs (Intel Xeon).", "PBEsol points that relax a cluster, with the search for lower states, in the DFT code (110 atoms): 712 s on 16 vCPUs (Intel Xeon).", "rev-vdW-DF2 points that relax a cluster, with the search for lower states, in the DFT code (110 atoms): 745 s on 16 vCPUs (AMD EPYC).", "HSE06+D3(BJ) single point of a cluster on its slab, with the search for lower states, in the DFT code (110 atoms): 227 s on one H200.", "r²SCAN+rVV10 single points of a cluster lifted off its slab, with the search for lower states, in the DFT code (6 atoms): 563 s on 8 vCPUs (AMD EPYC)."]}